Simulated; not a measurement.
{"property": "how strain changes a point defect's energies", "host": "wurtzite AlN", "formula": "AlN", "defect": "a vacancy of Al", "symbol": "v_Al", "method": "Plane-wave PAW DFT, in a supercell of 300 sites with one k-point at Γ, Gaussian smearing of 0.01 eV and no symmetry, at 0 K and without vibrations, dispersion or spin–orbit coupling. Each charge starts from its own lowest site, structure and spin, which a search of many sites, rebonded shapes and random moves had found in r²SCAN and HSE06, without strain and with an older build. HSE06 relaxed the atoms to 0.005 eV/Å without strain, and to 0.01 at each strain of the series. DD-r²SCAN and r²SCAN each moved the atoms again, without strain. Each method has its own lattice and elastic constants, and its cutoff's middle is 510 eV in HSE06, 570 eV in DD-r²SCAN and 570 eV in r²SCAN. DD-r²SCAN is a dielectric-dependent global hybrid on r²SCAN, whose 23.6% of exact exchange is the inverse of r²SCAN's optical permittivity. G₀W₀ gives only the slope of the host's gap, on r²SCAN's orbitals and lattice and among 6×6×2 k-points, and warned that its gap or screening isn't converged. Each relaxed cell was searched for lower electronic states, with an open shell's net spin held. A strained one starts from the unstrained structure and magnetic order, so another form may come lower under strain. Dipoles come from the stress less the perfect supercell's, averaged over the defect's own symmetry. Charged formation energies have Kumagai and Oba's correction, with r²SCAN's static permittivity and its slope in the strain. Their dipoles take the band edge's own slope, in place of the program's estimated offset.", "known_error": "Against measurements, and as a share of their mean size, HSE06 missed the volumes of 12 dopants in Si, Ge, GaAs and diamond by 20% on average, the pressure shifts of 16 levels in Si, Ge, GaAs and InP by 19%, and the traceless dipoles of 6 defects in Si and diamond by 26%, with every clear sign right. Most of those levels' shifts are largely the band's own. No other host was checked, and so no oxide or nitride.", "definitions": "Strain and stress are positive in tension. The conventional cell's a lies along x and its b in the plane of x and y, and tensors are listed as xx, yy, zz, yz, xz and xy. The elastic dipole is minus the formation energy's slope in the strain, with the atoms' chemical potentials fixed. The relaxation volume is that energy's slope in the pressure, where 1 Å³ is 6.24 meV/GPa. It's the crystal's change of volume at a fixed number of sites. An atom's listed neighbours are only its nearest, and may leave out bonds that are over about a tenth longer. So these volumes and the series leave out the new site that a vacancy's atom may take elsewhere, which its formation volume and enthalpy would include. A charged defect's values depend on where its electrons go, and have the Fermi level tied to the valence band's top unless they name the conduction band. Where a strain splits either edge, dipoles and slopes take its mean, while the series takes the highest valence state and the lowest conduction one. Under biaxial strain the crystal is a film on the named plane with a free face, and under uniaxial stress a bar along the named direction with free sides, both by linear elasticity. Slopes are for the printed orientation under each equivalent plane or direction. The series takes at each sign the one that lowers the energy most, as if the defect could turn. Each charge is oriented and turned by itself, so the difference of two charges' printed slopes needn't be a level's. The values hold only for the printed form and its copies under the host's symmetry. Any form on an unlike site or along an unlike bond (basal instead of along c, or the reverse) wasn't strained, though it can lie close in energy and have slopes of the other sign.", "notes": ["By the search it can also take the charge 0 and +1, at which it wasn't strained."], "host_crystal": {"space_group": "P6_3mc", "a_b_c_Å": {"HSE06": [3.105, 3.105, 4.968], "DD-r²SCAN": [3.094, 3.094, 4.951], "r²SCAN": [3.107, 3.107, 4.979]}, "volume_per_atom_Å3": {"HSE06": 10.37, "DD-r²SCAN": 10.26, "r²SCAN": 10.41}, "bulk_modulus_GPa": {"HSE06": 212, "DD-r²SCAN": 220, "r²SCAN": 210}, "elastic_constants_in_HSE06_GPa": {"C11": 406, "C12": 140, "C13": 110, "C33": 381, "C44": 123, "C66": 133}, "band_gap_eV": {"HSE06": 5.62, "DD-r²SCAN": 6.79, "r²SCAN": 4.91}, "gap_under_pressure_meV_per_GPa": {"HSE06": 43.7, "DD-r²SCAN": 43.8, "r²SCAN": 42.1, "G₀W₀": 47.5}, "dipole_to_add_per_unit_charge_for_the_conduction_band_in_HSE06_eV": [12.2, 12.2, 4.4, 0.0, 0.0, 0.0]}, "states": [{"charge": -1, "net_spin_μB": 2, "structure_in_HSE06": {"point_group_within_0.04_Å": "m", "in_words": "A site of Al, which in the perfect crystal has 4 neighbours at a mean 1.89 Å, is empty, with 4 N at 2.04 to 2.14 Å from its middle. The largest moments, in μB, are 0.70 on N, 0.66 on N, 0.10 on N and 0.10 on N.", "nearest_atoms_Å": ["N 1.68 -0.99 -0.60", "N -0.02 1.95 -0.60", "N -0.01 0.00 2.12", "N -1.76 -1.02 -0.66"]}, "elastic_dipole_eV": {"HSE06": [9.3, 11.0, -2.7, 0.3, 0.5, -1.5], "DD-r²SCAN": [9.6, 11.3, -2.6, 0.3, 0.6, -1.5], "r²SCAN": [8.6, 10.5, -3.3, 0.2, 0.3, -1.6]}, "relaxation_volume_Å3": {"HSE06": 4.0, "DD-r²SCAN": 4.0, "r²SCAN": 3.6}, "relaxation_volume_with_the_Fermi_level_at_the_conduction_band_Å3": {"HSE06": -3.0, "DD-r²SCAN": -3.0, "r²SCAN": -3.1}, "slopes_of_the_formation_energy": {"meV_per_%_of_biaxial_strain": {"(0 0 1)": {"HSE06": -218, "DD-r²SCAN": -224, "r²SCAN": -210}}, "meV_per_%_of_strain_under_uniaxial_stress": {"[1 0 0], [1 1 0]": {"HSE06": -66, "DD-r²SCAN": -68, "r²SCAN": -63}, "[0 1 0]": {"HSE06": -100, "DD-r²SCAN": -102, "r²SCAN": -99}}}}, {"charge": -2, "net_spin_μB": 1, "structure_in_HSE06": {"point_group_within_0.04_Å": "m", "in_words": "A site of Al, which in the perfect crystal has 4 neighbours at a mean 1.89 Å, is empty, with 4 N at 2.08 to 2.23 Å from its middle. The host's other largest moves are N by 0.34 Å. The largest moments, in μB, are 0.71 on N.", "nearest_atoms_Å": ["N 0.02 1.98 -0.64", "N -1.70 -1.00 -0.64", "N 1.77 -1.02 -0.68", "N 0.02 -0.01 2.23"]}, "elastic_dipole_eV": {"HSE06": [14.8, 16.2, -5.6, -0.1, 0.2, 1.2], "DD-r²SCAN": [15.2, 16.6, -5.8, -0.1, 0.2, 1.2], "r²SCAN": [13.7, 15.3, -6.1, -0.2, 0.3, 1.4]}, "relaxation_volume_Å3": {"HSE06": 5.7, "DD-r²SCAN": 5.6, "r²SCAN": 5.2}, "relaxation_volume_with_the_Fermi_level_at_the_conduction_band_Å3": {"HSE06": -8.3, "DD-r²SCAN": -8.4, "r²SCAN": -8.3}, "slopes_of_the_formation_energy": {"meV_per_%_of_biaxial_strain": {"(0 0 1)": {"HSE06": -342, "DD-r²SCAN": -350, "r²SCAN": -324}}, "meV_per_%_of_strain_under_uniaxial_stress": {"[1 0 0], [0 1 0]": {"HSE06": -113, "DD-r²SCAN": -116, "r²SCAN": -105}, "[1 1 0]": {"HSE06": -139, "DD-r²SCAN": -143, "r²SCAN": -137}}}}, {"charge": -3, "net_spin_μB": 0, "structure_in_HSE06": {"point_group_within_0.1_Å": "3m", "in_words": "A site of Al, which in the perfect crystal has 4 neighbours at a mean 1.89 Å, is empty, with 3 N at 2.10 Å and 1 N at 2.36 Å from its middle. The host's other largest moves are N by 0.46 Å.", "nearest_atoms_Å": ["N -1.74 -1.00 -0.64", "N 1.74 -1.00 -0.64", "N 0.00 2.00 -0.64", "N 0.00 0.00 2.35"]}, "elastic_dipole_eV": {"HSE06": [22.8, 22.8, -12.7, 0.0, 0.0, 0.0], "DD-r²SCAN": [23.3, 23.3, -13.1, 0.0, 0.0, 0.0], "r²SCAN": [22.0, 22.0, -13.6, 0.0, 0.0, 0.0]}, "relaxation_volume_Å3": {"HSE06": 7.1, "DD-r²SCAN": 7.0, "r²SCAN": 6.6}, "relaxation_volume_with_the_Fermi_level_at_the_conduction_band_Å3": {"HSE06": -13.9, "DD-r²SCAN": -14.1, "r²SCAN": -13.6}, "slopes_of_the_formation_energy": {"meV_per_%_of_biaxial_strain": {"(0 0 1)": {"HSE06": -529, "DD-r²SCAN": -540, "r²SCAN": -515}}, "meV_per_%_of_strain_under_uniaxial_stress": {"[1 0 0], [1 1 0], [0 1 0]": {"HSE06": -188, "DD-r²SCAN": -192, "r²SCAN": -184}}}}], "levels": [{"transition": "(-1/-2)", "above_the_valence_band_eV": {"HSE06": 2.39, "DD-r²SCAN": 2.95, "r²SCAN": 1.95}, "growth_of_its_distance_from_the_valence_band_meV_per_GPa": {"HSE06": 11, "DD-r²SCAN": 10, "r²SCAN": 10}, "growth_of_its_distance_from_the_conduction_band_meV_per_GPa": {"HSE06": 33, "DD-r²SCAN": 34, "r²SCAN": 32}}, {"transition": "(-2/-3)", "above_the_valence_band_eV": {"HSE06": 2.85, "DD-r²SCAN": 3.45, "r²SCAN": 2.38}, "growth_of_its_distance_from_the_valence_band_meV_per_GPa": {"HSE06": 9, "DD-r²SCAN": 8, "r²SCAN": 9}, "growth_of_its_distance_from_the_conduction_band_meV_per_GPa": {"HSE06": 35, "DD-r²SCAN": 35, "r²SCAN": 33}}], "agreement_of_the_methods": "Each of the defect's volumes and slopes has 3 methods. Of the 18 that aren't close to zero, they agree on every sign, and their range is a median 7% of the largest size. They agree on the order of the charges' volumes.", "series_in_HSE06": {"hydrostatic_pressure": {"volume_change_%": [-1.5, 0.0, 1.5], "pressure_GPa": [3.27, 0.0, -3.08], "band_gap_eV": [5.761, 5.623, 5.485], "charge_-1": {"change_in_formation_energy_meV": [70, 0, -86], "mean_distance_from_an_empty_site_of_Al_to_its_neighbours_Å": [2.054, 2.084, 2.115]}, "charge_-2": {"change_in_formation_energy_meV": [104, 0, -119], "mean_distance_from_an_empty_site_of_Al_to_its_neighbours_Å": [2.104, 2.134, 2.163]}, "charge_-3": {"change_in_formation_energy_meV": [129, 0, -145], "mean_distance_from_an_empty_site_of_Al_to_its_neighbours_Å": [2.139, 2.168, 2.197]}, "(-1/-2)_above_the_valence_band_eV": [2.419, 2.385, 2.353], "(-2/-3)_above_the_valence_band_eV": [2.871, 2.847, 2.82]}, "biaxial_strain_on_(0 0 1)": {"strain_%": [-2.0, -1.0, 0.0, 1.0, 2.0], "stress_GPa": [-10.51, -5.05, 0.0, 4.65, 8.92], "volume_change_per_unit_strain": 1.42, "band_gap_eV": [6.014, 5.84, 5.623, 5.405, 5.189], "rise_of_the_valence_top_beyond_its_mean_slope_meV": [28, -2, 0, -4, -15], "charge_-1": {"change_in_formation_energy_meV": [347, 206, 0, -228, -474], "mean_distance_from_an_empty_site_of_Al_to_its_neighbours_Å": [2.034, 2.059, 2.084, 2.11, 2.135]}, "charge_-2": {"change_in_formation_energy_meV": [551, 329, 0, -356, -732], "mean_distance_from_an_empty_site_of_Al_to_its_neighbours_Å": [2.064, 2.098, 2.134, 2.171, 2.207]}, "charge_-3": {"change_in_formation_energy_meV": [910, 524, 0, -534, -1072], "mean_distance_from_an_empty_site_of_Al_to_its_neighbours_Å": [2.098, 2.134, 2.168, 2.197, 2.223]}, "(-1/-2)_above_the_valence_band_eV": [2.589, 2.508, 2.385, 2.257, 2.128], "(-2/-3)_above_the_valence_band_eV": [3.206, 3.041, 2.847, 2.668, 2.507]}, "uniaxial_stress_along_[1 0 0]_unless_another_is_named": {"strain_%": [-1.0, 0.0, 1.0], "stress_GPa": [-3.53, 0.0, 3.35], "volume_change_per_unit_strain": 0.51, "band_gap_eV": [5.698, 5.623, 5.544], "charge_-1": {"direction": ["[1 0 0]", null, "[0 1 0]"], "change_in_formation_energy_meV": [58, 0, -104], "mean_distance_from_an_empty_site_of_Al_to_its_neighbours_Å": [2.074, 2.084, 2.091]}, "charge_-2": {"direction": ["[1 0 0]", null, "[1 1 0]"], "change_in_formation_energy_meV": [105, 0, -146], "mean_distance_from_an_empty_site_of_Al_to_its_neighbours_Å": [2.12, 2.134, 2.146]}, "charge_-3": {"change_in_formation_energy_meV": [182, 0, -194], "mean_distance_from_an_empty_site_of_Al_to_its_neighbours_Å": [2.157, 2.168, 2.178]}, "(-1/-2)_above_the_valence_band_eV": [2.432, 2.385, 2.343], "(-2/-3)_above_the_valence_band_eV": [2.924, 2.847, 2.798]}}, "run_times": ["HSE06 relaxation and search for lower states of the perfect supercell, in the DFT code (300 atoms): 30 s on one H100.", "HSE06 relaxation and search for lower states, in the DFT code, 2 runs (299 atoms): 32 to 35 s each on one H200.", "HSE06 relaxations and searches for lower states under strain of the perfect supercell, in the DFT code, 5 runs (300 atoms): 50 to 97 s each on one H200.", "HSE06 relaxations and searches for lower states under strain, in the DFT code, 3 runs (299 atoms): 206 to 212 s each on one H200.", "HSE06 relaxation and search for lower states, in the DFT code (299 atoms): 34 s on one H100.", "DD-r²SCAN relaxation and search for lower states of the perfect supercell, in the DFT code (300 atoms): 43 s on one H200.", "DD-r²SCAN relaxation and search for lower states, in the DFT code, 3 runs (299 atoms): 41 to 48 s each on one H200.", "r²SCAN relaxation and search for lower states of the perfect supercell, in the DFT code (300 atoms): 66 s on 16 vCPUs (AMD EPYC).", "r²SCAN relaxation and search for lower states, in the DFT code, 3 runs (299 atoms): 75 to 161 s each on 16 vCPUs (AMD EPYC)."]}